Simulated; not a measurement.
{"material": "Cmc2₁ Bi₂SiO₅(110) on P-43m Cu₃TaS₄(110)", "family": "junctions of semiconductors and insulators", "design": {"substrate": "Cu3TaS4", "film": "Bi2SiO5", "fit": 1}, "method": "One abrupt interface between two stoichiometric slabs in vacuum, at 0 K, with the film strained to the substrate. Indices are on the axes of each space group's standard setting. Each crystal was relaxed beforehand in r²SCAN+rVV10 in VASP. The learned potential PET-MAD ranked its faces and endings, and with D3 chose the arrangement, and but for magnetic metals and some other magnets set the film's thinning and inner displacements and each slab's far face, which DFT holds as they are. r²SCAN+rVV10 in our DFT code (PAW, 480 eV, dipole correction) relaxed up to 6 Å on each side of the interface, and the same atoms of each slab alone, for up to three pairs of endings. The values are those of the pair with the highest work of separation less the cost of its two cuts, which is the potential's less what the bare slabs gain in DFT. Band edges are those of the unstrained bulk crystals in HSE06, plus any spin–orbit shift from r²SCAN in VASP, lined up by the atoms' potentials in each slab's middle, and followed to the interface along any field there.", "check_against_measurements": {"summary": "The valence offsets were compared with published measurements on 103 pairs, whatever face was measured, and the conduction offsets on 40, many of them derived from measured gaps. They were 0.91 and 0.93 eV off (root mean square). Half of the valence offsets were within 0.38 eV, but 19 missed by over 1 eV, and the worst by 3.9 eV. Sorted afterwards, those with a face that is said to be made neutral by a partly filled plane, or with a warning of a field, did no better than predicting no change, and those with a gap of over 6 eV were about 1.2 eV off. The work and the dipole are unchecked. About a fifth of the library was added after this comparison: most of its magnets, ordered alloys and semimetals, every crystal of over 24 atoms, and those with Pr, Nd or a noble gas.", "properties": {"valence offset": {"bar": "missed, with a mean error in a change of 0.92 eV, against a bar of 0.35 and 1.76 for predicting no change", "least_change_taken_as_resolved": "0.95 eV"}, "conduction offset": {"bar": "missed, with a mean error in a change of 0.70 eV, against a bar of 0.35 and 1.42 for predicting no change", "least_change_taken_as_resolved": "0.95 eV"}}}, "warnings": ["Nothing tests how far the two crystals would react in time, or whether this interface could be grown. Other faces, endings or oxygen contents can give very different values."], "caution": "Some of these results are doubtful; see the notes after them.", "substrate": {"formula": "Cu3TaS4", "space_group": "P-43m", "lattice_lengths_A": [5.448, 5.448, 5.448], "face": "(110)", "cells_in_the_ending": 1, "outer_planes_before_relaxing": "CuS, CuTaS₂ at 1.9 Å (the cut goes through a plane of Cu₂S₂, and leaves it partly filled, with CuS)", "on_the_relaxed_bare_face": "each element's outermost atom lies at a depth of 0.0 Å for S, 0.4 Å for Cu and 1.8 Å for Ta", "r2scan_rvv10_gap_without_spin_orbit_coupling_eV": 2.06, "spin_orbit_coupling_included": true, "bare_ionisation_energy_eV": 5.61}, "film": {"formula": "Bi2SiO5", "space_group": "Cmc2_1", "lattice_lengths_A": [15.134, 5.467, 5.31], "face": "(110)", "cells_in_the_ending": 1, "outer_planes_before_relaxing": "BiO, O₃ at 1.0 Å, Si at 1.4 Å, Bi at 1.7 Å", "on_the_relaxed_bare_face": "each element's outermost atom lies at a depth of 0.0 Å for Bi, 0.5 Å for O and 1.7 Å for Si", "note": "The lattice lengths are the unstrained crystal's, and the bare levels the strained film's.", "r2scan_rvv10_gap_without_spin_orbit_coupling_eV": 3.26, "spin_orbit_coupling_included": true, "bare_ionisation_energy_eV": 6.1}, "fit": "1 cell of Bi₂SiO₅(110) on 1 of Cu₃TaS₄(110), with [001] along [001], in 42.0 Å² and 104 atoms; the film is strained by +2.6% and −4.2% in the plane and +1.2% along its normal", "values": {"valence_offset_eV": -1.07, "work_of_separation_J_per_m2": 1.08, "shortest_distance_across_A": 1.91, "interface_dipole_eV": -0.58, "alignment": "staggered (type II), with the lower conduction edge in Bi₂SiO₅ and the higher valence edge in Cu₃TaS₄"}, "standard_errors": {}, "definitions": {"valence_offset_eV": "The film's valence edge less the substrate's.", "work_of_separation_J_per_m2": "The energy to part the interface into two relaxed slabs, with the film still strained.", "shortest_distance_across_A": "The shortest distance between an atom of the substrate and one of the film.", "interface_dipole_eV": "How far joining raises the film's levels against the substrate's, from where a common vacuum level puts them."}, "search": ["the learned potential PET-MAD, with D3's dispersion, relaxed 32 placings, and has a work of separation of 1.13 J/m² for this one", "Cu₃TaS₄ ends, before relaxing and in one cell of its face, in CuS, CuTaS₂ at 1.9 Å (the cut goes through a plane of Cu₂S₂, and leaves it partly filled, with CuS)", "Bi₂SiO₅ ends, before relaxing and in one cell of its face, in BiO, O₃ at 1.0 Å, Si at 1.4 Å, Bi at 1.7 Å"], "bonding": "shortest distance across 1.91 Å (O–Cu, the film's atom first); contacts within 1.17 times their covalent radii and 0.7 Å of both atoms' shortest: O–Cu 4.8 per nm² at 1.91–2.04 Å", "structure": {"cell_A": [[5.448, 0.0, 0.0], [0.0, 7.705, 0.0], [0.0, 0.0, 53.76]], "symbols": "Cu S Cu Ta S S S Cu Cu S Cu Ta S S S Cu Cu S Cu Ta S S S Cu Cu S Cu Ta S S S Cu Cu S Cu Ta S S S Cu Bi O O O O Si Bi O O Bi Si O O O O Bi Bi O O O O Si Bi O O Bi Si O O O O Bi Bi O O O O Si Bi O O Bi Si O O O O Bi Bi O O O O Si Bi O O Bi Si O O O O Bi", "substrate_atoms": 40, "positions_from_the_learned_potential_A": [[2.97, 6.0, 7.22], [4.17, 4.21, 6.77], [0.02, 3.92, 8.68], [2.74, 3.85, 8.58], [1.4, 5.8, 8.77], [1.37, 2.04, 8.63], [4.04, 3.8, 10.5], [2.65, 1.92, 10.54], [2.78, 5.72, 10.62], [4.05, 7.7, 10.62], [0.0, 0.0, 12.5], [2.72, 0.0, 12.5], [1.39, 1.89, 12.5], [1.39, 5.82, 12.5], [4.06, 0.0, 14.38], [2.72, 5.78, 14.42], [2.72, 1.93, 14.42], [4.06, 3.85, 14.46], [0.0, 3.85, 16.35], [2.72, 3.85, 16.35], [1.39, 5.74, 16.35], [1.39, 1.97, 16.35], [4.06, 3.85, 18.23], [2.72, 1.93, 18.28], [2.72, 5.78, 18.28], [4.06, 0.0, 18.32], [0.0, 0.0, 20.2], [2.72, 0.0, 20.2], [1.39, 1.89, 20.2], [1.39, 5.82, 20.2], [4.06, 0.01, 22.09], [2.74, 5.78, 22.13], [2.73, 1.96, 22.08], [4.01, 3.87, 22.22], [5.44, 3.76, 23.99], [2.7, 3.81, 24.14], [1.31, 5.71, 23.96], [1.4, 1.94, 23.94], [4.16, 3.59, 25.89], [1.61, 5.47, 26.06], [2.2, 7.03, 46.99], [3.87, 5.79, 46.49], [3.31, 0.96, 46.53], [1.09, 0.09, 45.4], [4.02, 3.25, 45.4], [4.12, 4.82, 45.22], [2.07, 2.15, 45.22], [0.2, 5.11, 44.6], [2.93, 5.33, 44.16], [4.76, 0.01, 43.87], [1.43, 5.33, 43.49], [1.09, 6.75, 42.83], [3.01, 1.54, 43.4], [0.33, 1.69, 43.16], [1.37, 4.17, 42.4], [4.56, 3.35, 42.21], [1.83, 0.94, 41.65], [4.14, 7.55, 41.52], [3.06, 2.56, 40.69], [0.32, 2.62, 40.58], [4.15, 5.02, 40.49], [4.25, 6.59, 40.24], [1.82, 4.15, 39.92], [0.24, 6.87, 39.44], [2.96, 6.94, 39.23], [4.54, 1.95, 38.76], [1.53, 7.22, 38.44], [1.42, 1.09, 38.19], [3.05, 3.49, 38.09], [0.34, 3.54, 37.99], [1.41, 6.26, 37.16], [4.54, 5.19, 36.99], [1.81, 2.69, 36.48], [4.14, 1.62, 36.31], [3.06, 4.34, 35.49], [0.32, 4.39, 35.38], [4.15, 6.8, 35.29], [4.25, 0.66, 35.04], [1.82, 5.93, 34.71], [0.24, 0.94, 34.24], [2.96, 1.01, 34.03], [4.54, 3.73, 33.55], [1.53, 1.3, 33.23], [1.42, 2.87, 32.98], [3.05, 5.27, 32.89], [0.34, 5.32, 32.78], [1.38, 0.34, 31.95], [4.67, 7.0, 31.72], [1.86, 4.45, 31.32], [3.98, 3.34, 31.24], [3.16, 6.06, 30.12], [0.39, 6.21, 30.05], [4.19, 0.87, 30.09], [4.18, 2.45, 29.93], [2.05, 7.68, 29.25], [0.15, 2.95, 29.27], [2.86, 2.74, 28.96], [4.66, 5.56, 28.34], [1.42, 3.0, 28.2], [1.46, 4.5, 27.69], [3.57, 7.38, 27.6], [0.7, 6.86, 27.26], [1.16, 1.79, 27.17], [5.02, 0.66, 26.28]], "relaxed_positions_A": [[2.97, 6.0, 7.22], [4.17, 4.21, 6.77], [0.02, 3.92, 8.68], [2.74, 3.85, 8.58], [1.4, 5.8, 8.77], [1.37, 2.04, 8.63], [4.04, 3.8, 10.5], [2.65, 1.92, 10.54], [2.78, 5.72, 10.62], [4.05, 7.7, 10.62], [0.0, 0.0, 12.5], [2.72, 0.0, 12.5], [1.39, 1.89, 12.5], [1.39, 5.82, 12.5], [4.06, 0.0, 14.38], [2.72, 5.78, 14.42], [2.72, 1.93, 14.42], [4.06, 3.85, 14.46], [0.0, 3.85, 16.35], [2.72, 3.85, 16.35], [1.39, 5.74, 16.35], [1.39, 1.97, 16.35], [4.06, 3.85, 18.23], [2.72, 1.93, 18.28], [2.72, 5.78, 18.28], [4.06, 0.0, 18.32], [0.0, 0.0, 20.2], [2.72, 0.0, 20.2], [1.39, 1.89, 20.2], [1.39, 5.82, 20.2], [4.06, 0.01, 22.08], [2.75, 5.77, 22.12], [2.73, 1.97, 22.09], [4.01, 3.87, 22.19], [5.43, 3.75, 23.98], [2.7, 3.81, 24.14], [1.33, 5.71, 23.96], [1.41, 1.94, 23.94], [4.16, 3.63, 25.9], [1.58, 5.44, 26.07], [2.2, 7.02, 47.0], [3.88, 5.78, 46.5], [3.31, 0.95, 46.54], [1.09, 0.08, 45.41], [4.02, 3.24, 45.41], [4.13, 4.81, 45.23], [2.08, 2.14, 45.23], [0.2, 5.1, 44.61], [2.94, 5.32, 44.17], [4.76, 0.0, 43.88], [1.44, 5.32, 43.5], [1.09, 6.74, 42.84], [3.02, 1.53, 43.41], [0.33, 1.68, 43.17], [1.38, 4.16, 42.41], [4.57, 3.35, 42.22], [1.83, 0.93, 41.66], [4.14, 7.54, 41.53], [3.07, 2.56, 40.7], [0.32, 2.61, 40.59], [4.15, 5.01, 40.5], [4.26, 6.58, 40.25], [1.82, 4.14, 39.93], [0.24, 6.86, 39.45], [2.96, 6.93, 39.24], [4.54, 1.94, 38.77], [1.53, 7.22, 38.45], [1.43, 1.08, 38.19], [3.05, 3.48, 38.1], [0.34, 3.53, 38.0], [1.42, 6.26, 37.17], [4.54, 5.18, 37.0], [1.82, 2.68, 36.49], [4.14, 1.61, 36.32], [3.07, 4.33, 35.5], [0.32, 4.38, 35.39], [4.15, 6.79, 35.3], [4.26, 0.65, 35.05], [1.82, 5.92, 34.72], [0.24, 0.93, 34.25], [2.96, 1.0, 34.04], [4.54, 3.72, 33.56], [1.53, 1.29, 33.24], [1.43, 2.86, 32.99], [3.05, 5.26, 32.9], [0.34, 5.31, 32.79], [1.39, 0.32, 31.96], [4.65, 6.97, 31.77], [1.85, 4.47, 31.32], [4.0, 3.41, 31.23], [3.14, 6.08, 30.18], [0.37, 6.22, 30.09], [4.11, 0.89, 30.21], [4.18, 2.47, 29.95], [2.06, 7.71, 29.34], [0.16, 2.89, 29.28], [2.86, 2.74, 28.97], [4.67, 5.58, 28.37], [1.42, 2.99, 28.2], [1.44, 4.5, 27.73], [3.61, 7.44, 27.71], [0.68, 6.84, 27.25], [1.16, 1.78, 27.18], [5.01, 0.65, 26.31]], "largest_force_eV_per_A": 0.033}, "notes_on_the_results": {"known_limit": "Our DFT code often warns that a k-mesh, which is shifted off Γ, lacks the crystal's symmetry. For 107 bulk crystals with that warning, the HSE06 gaps were within 0.1 eV of VASP's. Its effect on the slabs is untested. ", "warnings": ["Cu₃TaS₄'s bare levels, and so the dipole, are those of its partly filled plane, and may be far from a real surface's. So may the line-up, where the crystals hardly bond.", "The crystals have begun to react or mix, and the values include that. These atoms have lost at least half of their shortest bonds to their own crystal, and are bonded to the other: 1 Cu of Cu₃TaS₄ (from S to O)."]}, "run_times": ["structure search with the learned potential PET-MAD and D3 (104 atoms): 387 s on 16 vCPUs (AMD EPYC).", "r²SCAN+rVV10 potentials and edges of a bulk crystal in our DFT code, 2 runs (8 to 16 atoms): 6 to 9 s each on 16 vCPUs (AMD EPYC).", "HSE06 band edges of a bulk crystal in our DFT code, 2 runs (8 to 16 atoms): 15 to 21 s each on 16 vCPUs (AMD EPYC).", "r²SCAN+rVV10 relaxation of a slab in our DFT code, 3 runs (40 to 104 atoms): 82 to 253 s each on 16 vCPUs (Intel Xeon).", "r²SCAN+rVV10 single point of a slab in our DFT code, 3 runs (40 to 104 atoms): 33 to 326 s each on 16 vCPUs (Intel Xeon)."]}